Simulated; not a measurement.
{"formula": "ScB9N", "space_group": "R-3m", "property": "Bader charges", "method": {"name": "r²SCAN, with Bader's analysis of the density", "program": "our DFT code", "known_error": "In our tests on over 100 crystals, our DFT code's and VASP's mean charges of an element differed by 0.01 e in the median, and by about 0.3 e at most, in perchlorates, where our DFT code's match a calculation with all the electrons."}, "notes": ["Sites are numbered by element in the order of the structure's list, and are given only where an element's atoms differ by 0.05 e or more.", "A Bader charge is not an oxidation state: in a salt it's usually smaller, and in an alloy it also counts how the atoms share the space.", "Our own script averages the atoms' charges, and gives any maximum of the density on a bond between two like atoms of a non-metal or metalloid to those atoms.", "Electrons between the atoms, as in an electride, count as an atom's unless the density has a maximum there."], "structure": {"cell": {"a": 5.455, "c": 20.23}, "sites": [["Sc", "6c", 0, 0, 0.1967], ["B", "18h", 0.1081, 0.8919, 0.0678], ["B", "18h", 0.1086, 0.8914, 0.5351], ["B", "18h", 0.1565, 0.8435, 0.6816], ["N", "6c", 0, 0, 0.3043]], "relaxed_in": "r²SCAN", "starting_structure": "a guess, made by putting other elements into another crystal's structure, and relaxing or resizing it with learned potentials"}, "values": {"mean_charges_e": {"Sc": 1.7, "B": 0.06, "N": -2.23}, "charges_of_unlike_sites_e": {"B1": -0.06, "B2": -0.39, "B3": 0.63}, "mean_basin_volumes_Å3": {"Sc": 10.3, "B": 7.2, "N": 12.2}}, "ground_state": {"method": "r²SCAN", "program": "our DFT code", "energy_above_hull_meV_per_atom": 0, "magnetic_order": "none"}, "run_times": {"this_property": ["Our DFT code, r²SCAN single point with Bader charges (22 atoms, 675 k-points): 11 s on 16 vCPUs (AMD EPYC)."]}}